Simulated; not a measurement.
{"material": "amorphous Si₄₃Al₃₀Y₂₇ oxynitride with 15% N", "family": "silicate, aluminate and oxynitride glasses", "design": {"Al": 30, "Mg": 0, "Sr": 0, "La": 0, "Y": 27, "Sc": 0, "Ta": 0, "Ti": 0, "nitrogen": 15}, "nominal_atomic_percent": {"Si": 16.57, "Al": 11.56, "Y": 10.4, "O": 52.25, "N": 9.22}, "method": "One small cell of this glass, which a learned potential quenched from the melt. r²SCAN in the DFT code relaxed the atoms without spin, in a cell whose volume the potential had set, and HSE06 was run on the result. A gap lies between a cell's highest filled and lowest empty levels at Γ, so tail and defect states count. The formation energy is from the elements' crystals and O₂ and N₂ molecules, with no correction. The quench is many orders of magnitude faster than any real melt's, and the glass has no hydrogen or pores, so a deposited film may be denser or lighter. This composition may crystallise, unmix or lose nitrogen when it is really melted.", "check_against_measurements": "None of these values has been checked against measurements.", "atoms_in_the_cell": {"Al": 9, "N": 7, "O": 41, "Si": 13, "Y": 8}, "shows_crystalline_order": false, "formation_energy_ev_per_atom": -2.92, "r2scan_gap_ev": 4.353, "hse06_gap_ev": 5.321, "relaxation": {"converged": true, "steps": 15, "energy_change_ev": -0.133, "largest_force_left_ev_per_angstrom": 0.037}, "structure_from_the_learned_potential": {"cubic_cell_side_angstrom": 10.018, "positions_angstrom": {"Al": [[6.116, 4.192, 4.341], [1.997, 7.919, 5.236], [6.815, 6.404, 6.597], [3.996, 9.957, 5.215], [4.963, 3.057, 8.519], [4.247, 5.028, 6.442], [1.605, 4.955, 4.494], [5.399, 7.511, 4.709], [5.434, 1.277, 3.258]], "N": [[7.308, 0.862, 3.129], [5.588, 5.731, 5.322], [9.663, 2.673, 2.835], [0.39, 5.687, 8.396], [1.148, 7.52, 6.852], [8.03, 1.716, 0.556], [9.803, 3.118, 8.748]], "O": [[8.896, 8.121, 8.117], [3.248, 2.552, 8.547], [8.119, 4.988, 10.002], [8.304, 9.876, 5.601], [8.262, 1.122, 7.803], [7.719, 3.594, 4.733], [4.339, 8.288, 0.471], [0.585, 4.521, 0.836], [0.356, 3.863, 5.23], [5.096, 7.467, 2.931], [2.026, 7.475, 9.504], [2.091, 2.257, 1.568], [8.548, 6.237, 6.318], [1.637, 6.667, 4.093], [3.759, 8.199, 5.227], [0.086, 0.39, 9.241], [7.21, 8.127, 3.959], [2.864, 9.979, 9.164], [2.035, 8.807, 1.563], [5.801, 0.127, 4.955], [5.017, 2.899, 3.834], [3.757, 0.617, 3.622], [3.591, 5.899, 1.397], [2.79, 4.483, 5.639], [9.366, 5.26, 3.353], [9.626, 0.109, 2.064], [1.637, 1.319, 7.086], [6.454, 5.919, 8.196], [6.741, 9.521, 9.901], [6.209, 4.796, 2.664], [5.165, 3.674, 6.97], [1.449, 9.554, 4.922], [6.185, 6.544, 0.72], [9.308, 7.216, 1.373], [5.775, 1.564, 8.875], [3.2, 5.764, 7.785], [5.343, 1.556, 1.429], [5.471, 4.129, 9.867], [6.152, 8.015, 6.391], [4.103, 0.486, 6.902], [1.948, 4.357, 2.888]], "Si": [[1.004, 3.36, 1.968], [2.839, 8.747, 0.161], [1.887, 6.609, 8.134], [6.553, 5.352, 9.654], [9.156, 3.826, 4.099], [7.333, 9.71, 4.346], [9.63, 4.572, 9.496], [8.613, 1.39, 2.193], [9.065, 1.671, 9.115], [2.978, 1.035, 7.963], [4.743, 7.04, 1.439], [9.591, 6.86, 7.349], [6.419, 1.061, 0.281]], "Y": [[1.655, 0.467, 2.901], [8.858, 8.94, 0.239], [6.504, 9.928, 7.35], [1.293, 6.552, 1.884], [0.018, 9.845, 6.878], [7.661, 6.425, 2.594], [1.436, 3.515, 7.242], [4.328, 3.781, 1.894]]}}, "structure_relaxed_by_dft": {"cubic_cell_side_angstrom": 10.018, "positions_angstrom": {"Al": [[6.11, 4.159, 4.355], [2.046, 7.909, 5.241], [6.837, 6.396, 6.595], [3.818, 9.92, 5.161], [4.944, 3.105, 8.478], [4.207, 5.095, 6.379], [1.399, 5.064, 4.482], [5.448, 7.531, 4.711], [5.441, 1.255, 3.261]], "N": [[7.301, 0.843, 3.128], [5.63, 5.729, 5.306], [9.635, 2.672, 2.847], [0.409, 5.674, 8.401], [1.169, 7.497, 6.838], [8.055, 1.641, 0.553], [9.81, 3.108, 8.746]], "O": [[8.952, 8.112, 8.152], [3.248, 2.542, 8.578], [8.126, 4.97, 10.006], [8.346, 9.876, 5.584], [8.273, 1.093, 7.821], [7.682, 3.506, 4.78], [4.353, 8.253, 0.458], [0.547, 4.538, 0.857], [0.322, 3.793, 5.268], [5.134, 7.47, 2.917], [2.032, 7.468, 9.5], [2.056, 2.287, 1.577], [8.575, 6.228, 6.331], [1.517, 6.786, 4.034], [3.803, 8.122, 5.228], [0.111, 0.387, 9.261], [7.237, 8.113, 3.988], [2.896, 9.963, 9.144], [2.055, 8.806, 1.538], [5.767, 0.094, 4.936], [4.998, 2.884, 3.833], [3.785, 0.569, 3.525], [3.631, 5.876, 1.409], [2.664, 4.726, 5.615], [9.361, 5.244, 3.501], [9.638, 0.094, 2.099], [1.607, 1.342, 7.132], [6.472, 5.872, 8.182], [6.689, 9.546, 9.819], [6.247, 4.75, 2.668], [5.008, 3.662, 6.892], [1.763, 9.64, 4.989], [6.222, 6.534, 0.729], [9.319, 7.228, 1.402], [5.812, 1.642, 8.836], [3.234, 5.746, 7.836], [5.359, 1.576, 1.408], [5.48, 4.138, 9.847], [6.204, 8.016, 6.422], [4.051, 0.495, 6.859], [1.875, 4.405, 2.918]], "Si": [[0.976, 3.387, 1.998], [2.861, 8.728, 0.141], [1.907, 6.59, 8.13], [6.569, 5.352, 9.652], [9.11, 3.764, 4.153], [7.323, 9.702, 4.363], [9.628, 4.56, 9.494], [8.617, 1.362, 2.199], [9.084, 1.654, 9.125], [2.974, 1.048, 7.961], [4.776, 7.023, 1.44], [9.613, 6.852, 7.36], [6.411, 1.079, 0.241]], "Y": [[1.682, 0.478, 2.853], [8.807, 8.961, 0.251], [6.456, 9.975, 7.308], [1.311, 6.563, 1.838], [10.011, 9.843, 6.957], [7.693, 6.418, 2.633], [1.451, 3.534, 7.224], [4.389, 3.764, 1.884]]}}, "run_times": ["a learned potential's quench at 7 K/ps in LAMMPS, 4 melts to a run, 4 runs (400 to 402 atoms): 3,438 to 3,608 s each on 4 vCPUs (AMD EPYC).", "a learned potential's quench of 6 small cells in LAMMPS (78 atoms): 259 s on 4 vCPUs (AMD EPYC).", "r²SCAN relaxation, 6 runs (78 to 80 atoms): 20 to 69 s each on 16 vCPUs (AMD EPYC, Intel Xeon).", "r²SCAN single point, 6 runs (78 to 80 atoms): 6 to 15 s each on 16 vCPUs (AMD EPYC, Intel Xeon).", "HSE06 single point, 6 runs (78 to 80 atoms): 12 to 22 s each on 16 vCPUs (AMD EPYC, Intel Xeon)."]}